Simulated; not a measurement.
{"material": "P2₁/m TiS₃(001) on P-3m1 ThCu₂P₂(0001)", "family": "junctions of semiconductors and insulators", "design": {"substrate": "ThCu2P2", "film": "TiS3", "fit": 1}, "method": "One abrupt interface between two stoichiometric slabs in vacuum, at 0 K, with the film strained to the substrate. Indices are on the axes of each space group's standard setting. Each crystal was relaxed beforehand in r²SCAN+rVV10 in VASP. The learned potential PET-MAD ranked its faces and endings, and with D3 chose the arrangement, and but for magnetic metals and some other magnets set the film's thinning and inner displacements and each slab's far face, which DFT holds as they are. r²SCAN+rVV10 in our DFT code (PAW, 480 eV, dipole correction) relaxed up to 6 Å on each side of the interface, and the same atoms of each slab alone, for up to three pairs of endings. The values are those of the pair with the highest work of separation less the cost of its two cuts, which is the potential's less what the bare slabs gain in DFT. Band edges are those of the unstrained bulk crystals in HSE06, plus any spin–orbit shift from r²SCAN in VASP, lined up by the atoms' potentials in each slab's middle, and followed to the interface along any field there.", "check_against_measurements": {"summary": "The valence offsets were compared with published measurements on 103 pairs, whatever face was measured, and the conduction offsets on 40, many of them derived from measured gaps. They were 0.91 and 0.93 eV off (root mean square). Half of the valence offsets were within 0.38 eV, but 19 missed by over 1 eV, and the worst by 3.9 eV. Sorted afterwards, those with a face that is said to be made neutral by a partly filled plane, or with a warning of a field, did no better than predicting no change, and those with a gap of over 6 eV were about 1.2 eV off. The work and the dipole are unchecked. About a fifth of the library was added after this comparison: most of its magnets, ordered alloys and semimetals, every crystal of over 24 atoms, and those with Pr, Nd or a noble gas.", "properties": {"valence offset": {"bar": "missed, with a mean error in a change of 0.92 eV, against a bar of 0.35 and 1.76 for predicting no change", "least_change_taken_as_resolved": "0.95 eV"}, "conduction offset": {"bar": "missed, with a mean error in a change of 0.70 eV, against a bar of 0.35 and 1.42 for predicting no change", "least_change_taken_as_resolved": "0.95 eV"}}}, "warnings": ["Nothing tests how far the two crystals would react in time, or whether this interface could be grown. Other faces, endings or oxygen contents can give very different values."], "caution": "Some of these results are doubtful; see the notes after them.", "substrate": {"formula": "ThCu2P2", "space_group": "P-3m1", "lattice_lengths_A": [3.998, 3.998, 6.475], "face": "(0001)", "cells_in_the_ending": 1, "outer_planes_before_relaxing": "Cu, P at 0.6 Å, Th at 2.4 Å", "on_the_relaxed_bare_face": "each element's outermost atom lies at a depth of 0.0 Å for Cu, 0.3 Å for P and 2.1 Å for Th", "hse06_gap_eV": 0.35, "r2scan_rvv10_gap_without_spin_orbit_coupling_eV": 0.2, "spin_orbit_coupling_included": true, "bare_ionisation_energy_eV": 4.84, "bare_electron_affinity_eV": 4.49}, "film": {"formula": "TiS3", "space_group": "P2_1/m", "lattice_lengths_A": [4.988, 3.403, 8.81], "face": "(001)", "cells_in_the_ending": 1, "outer_planes_before_relaxing": "S₂, Ti at 1.5 Å, S at 2.4 Å", "on_the_relaxed_bare_face": "each element's outermost atom lies at a depth of 0.0 Å for S and 1.5 Å for Ti", "note": "The lattice lengths are the unstrained crystal's, and the bare levels the strained film's.", "hse06_gap_eV": 1.09, "r2scan_rvv10_gap_without_spin_orbit_coupling_eV": 0.49, "spin_orbit_coupling_included": false, "bare_ionisation_energy_eV": 5.89, "bare_electron_affinity_eV": 4.81}, "fit": "4 cells of TiS₃(001) on 5 of ThCu₂P₂(0001), with [010] along [1-100], in 69.2 Å² and 196 atoms; the film is strained by +1.8% and +0.2% in the plane and −0.4% along its normal", "values": {"valence_offset_eV": -0.72, "conduction_offset_eV": 0.02, "work_of_separation_J_per_m2": 0.66, "shortest_distance_across_A": 2.41, "interface_dipole_eV": 0.33, "alignment": "between types I and II, as the two conduction edges are nearly level"}, "standard_errors": {"valence_offset_eV": 0.2, "conduction_offset_eV": 0.2, "interface_dipole_eV": 0.2}, "definitions": {"valence_offset_eV": "The film's valence edge less the substrate's.", "conduction_offset_eV": "The film's conduction edge less the substrate's.", "work_of_separation_J_per_m2": "The energy to part the interface into two relaxed slabs, with the film still strained.", "shortest_distance_across_A": "The shortest distance between an atom of the substrate and one of the film.", "interface_dipole_eV": "How far joining raises the film's levels against the substrate's, from where a common vacuum level puts them.", "standard_errors": "Rough allowances for tied endings, a field in a slab, charge in r²SCAN's bands or a semimetal's gap on the k-mesh. They aren't statistical, and leave out the method's own error."}, "search": ["the learned potential PET-MAD, with D3's dispersion, relaxed 32 placings, and has a work of separation of 0.94 J/m² for this one", "ThCu₂P₂ ends, before relaxing and in one cell of its face, in Cu, P at 0.6 Å, Th at 2.4 Å", "TiS₃ ends, before relaxing and in one cell of its face, in S₂, Ti at 1.5 Å, S at 2.4 Å"], "other_endings": [], "bonding": "shortest distance across 2.41 Å (S–Cu, the film's atom first); contacts within 1.17 times their covalent radii and 0.7 Å of both atoms' shortest: S–Cu 5.8 per nm² at 2.41–2.45 Å", "structure": {"cell_A": [[0.0, 6.924, 0.0], [-9.995, -3.462, 0.0], [0.0, 0.0, 64.0]], "symbols": "Cu P Th P Cu Cu P Th P Cu Cu P Th P Cu Cu P Th P Cu Cu P Th P Cu Cu P Th P Cu Cu P Th P Cu Cu P Th P Cu Cu P Th P Cu Cu P Th P Cu Cu P Th P Cu Cu P Th P Cu Cu P Th P Cu Cu P Th P Cu Cu P Th P Cu Cu P Th P Cu Cu P Th P Cu Cu P Th P Cu Cu P Th P Cu Cu P Th P Cu S S Ti S S Ti S S S S Ti S S Ti S S S S Ti S S Ti S S S S Ti S S Ti S S S S Ti S S Ti S S S S Ti S S Ti S S S S Ti S S Ti S S S S Ti S S Ti S S S S Ti S S Ti S S S S Ti S S Ti S S S S Ti S S Ti S S S S Ti S S Ti S S", "substrate_atoms": 100, "positions_from_the_learned_potential_A": [[-6.0, 1.15, 7.43], [-8.0, 2.31, 7.65], [-8.0, -0.0, 9.44], [-6.0, 1.15, 11.16], [-8.0, 2.31, 11.8], [-6.0, 1.15, 13.56], [-8.0, 2.31, 14.18], [-8.0, 0.0, 15.92], [-6.0, 1.15, 17.66], [-8.0, 2.31, 18.28], [-6.0, 1.15, 20.04], [-8.0, 2.31, 20.65], [-8.0, 0.0, 22.4], [-6.0, 1.15, 24.14], [-8.0, 2.31, 24.75], [-5.99, 1.43, 26.54], [-8.0, 2.57, 27.14], [-8.0, 0.25, 28.89], [-5.99, 1.38, 30.53], [-7.93, 2.56, 31.06], [-2.0, 1.15, 7.43], [-4.0, 2.31, 7.65], [-4.0, -0.0, 9.44], [-2.0, 1.15, 11.16], [-4.0, 2.31, 11.8], [-2.0, 1.15, 13.56], [-4.0, 2.31, 14.18], [-4.0, 0.0, 15.92], [-2.0, 1.15, 17.66], [-4.0, 2.31, 18.28], [-2.0, 1.15, 20.04], [-4.0, 2.31, 20.65], [-4.0, 0.0, 22.4], [-2.0, 1.15, 24.14], [-4.0, 2.31, 24.75], [-1.99, 1.43, 26.54], [-3.98, 2.57, 27.14], [-3.98, 0.25, 28.89], [-1.99, 1.41, 30.6], [-4.05, 2.56, 31.06], [-4.0, 4.61, 7.43], [-6.0, -1.15, 7.65], [-6.0, 3.46, 9.44], [-4.0, 4.62, 11.16], [-6.0, -1.15, 11.8], [-4.0, 4.62, 13.56], [-6.0, -1.15, 14.18], [-6.0, 3.46, 15.92], [-4.0, 4.62, 17.66], [-6.0, -1.15, 18.28], [-4.0, 4.62, 20.04], [-6.0, -1.15, 20.65], [-6.0, 3.46, 22.4], [-4.0, 4.62, 24.14], [-6.0, -1.15, 24.75], [-3.99, 4.9, 26.54], [-5.99, -0.89, 27.15], [-5.99, 3.71, 28.86], [-4.01, 4.86, 30.53], [-5.99, -0.9, 31.1], [-8.0, -2.31, 7.43], [-0.0, 2.31, 7.65], [-0.0, -0.0, 9.44], [-8.0, -2.31, 11.16], [0.0, 2.31, 11.8], [-8.0, -2.31, 13.56], [0.0, 2.31, 14.18], [0.0, 0.0, 15.92], [-8.0, -2.31, 17.66], [0.0, 2.31, 18.28], [-8.0, -2.31, 20.04], [0.0, 2.31, 20.65], [0.0, 0.0, 22.4], [-8.0, -2.31, 24.14], [0.0, 2.31, 24.75], [-8.0, -2.03, 26.54], [-9.99, -0.9, 27.15], [-0.0, 0.24, 28.92], [-7.98, -2.07, 30.53], [-9.96, -0.91, 31.12], [-0.0, 4.61, 7.43], [-2.0, 5.77, 7.65], [-2.0, 3.46, 9.44], [-0.0, 4.62, 11.16], [-2.0, 5.77, 11.8], [0.0, 4.62, 13.56], [-2.0, 5.77, 14.18], [-2.0, 3.46, 15.92], [0.0, 4.62, 17.66], [-2.0, 5.77, 18.28], [0.0, 4.62, 20.04], [-2.0, 5.77, 20.65], [-2.0, 3.46, 22.4], [0.0, 4.62, 24.14], [-2.0, 5.77, 24.75], [-9.99, 1.43, 26.54], [-1.99, 6.02, 27.15], [-1.99, 3.7, 28.92], [-9.99, 1.41, 30.6], [-2.02, 6.02, 31.12], [-4.29, 4.45, 56.56], [-7.25, -2.45, 56.57], [-8.27, -0.74, 55.08], [-5.77, -0.73, 54.18], [-8.27, -2.47, 53.34], [-5.77, 4.46, 52.44], [-6.79, -0.75, 50.96], [-4.76, -0.72, 50.94], [-8.14, -2.5, 47.89], [-6.11, 4.48, 47.88], [-7.13, -0.74, 46.4], [-4.63, -0.74, 45.5], [-7.13, -2.47, 44.64], [-4.63, 4.46, 43.74], [-5.65, -0.75, 42.26], [-8.62, -0.72, 42.23], [-7.0, 4.43, 39.19], [-4.97, 4.48, 39.18], [-5.99, -0.74, 37.69], [-8.5, -0.73, 36.79], [-5.99, 4.44, 35.93], [-8.48, -2.46, 35.07], [-4.55, -0.72, 33.62], [-7.43, -0.73, 33.61], [-9.28, 0.98, 56.56], [-2.26, 4.47, 56.57], [-3.27, -0.74, 55.08], [-0.77, 6.19, 54.18], [-3.27, 4.46, 53.34], [-0.77, 4.46, 52.44], [-1.8, 6.17, 50.96], [-9.76, 2.74, 50.94], [-3.14, 4.43, 47.89], [-1.11, 4.48, 47.88], [-2.13, -0.74, 46.4], [-9.63, 2.73, 45.5], [-2.14, 4.46, 44.64], [-9.63, 1.0, 43.74], [-0.66, 6.17, 42.26], [-3.62, -0.72, 42.23], [-2.0, 4.43, 39.19], [-9.97, 1.02, 39.18], [-0.99, 6.19, 37.69], [-3.48, -0.73, 36.79], [-0.99, 4.46, 35.95], [-3.5, 4.46, 35.07], [-9.61, 2.76, 33.77], [-2.51, -0.77, 33.44], [-4.29, 0.98, 56.56], [-7.25, 1.01, 56.57], [-8.27, 2.73, 55.08], [-5.77, 2.73, 54.18], [-8.27, 1.0, 53.34], [-5.77, 1.0, 52.44], [-6.79, 2.71, 50.96], [-4.76, 2.74, 50.94], [-8.14, 0.97, 47.89], [-6.11, 1.02, 47.88], [-7.13, 2.73, 46.4], [-4.63, 2.73, 45.5], [-7.13, 1.0, 44.64], [-4.63, 1.0, 43.74], [-5.65, 2.71, 42.26], [-8.62, 2.74, 42.23], [-7.0, 0.97, 39.19], [-4.97, 1.02, 39.18], [-5.99, 2.73, 37.69], [-8.46, 2.72, 36.8], [-5.99, 1.01, 35.93], [-8.5, 1.0, 35.06], [-4.38, 2.71, 33.41], [-7.6, 2.7, 33.41], [-9.28, -2.48, 56.56], [-2.26, 1.01, 56.57], [-3.27, 2.73, 55.08], [-0.77, 2.73, 54.18], [-3.27, 1.0, 53.34], [-0.77, 1.0, 52.44], [-1.8, 2.71, 50.96], [-9.76, -0.72, 50.94], [-3.14, 0.97, 47.89], [-1.11, 1.02, 47.88], [-2.13, 2.73, 46.4], [-9.63, -0.74, 45.5], [-2.14, 1.0, 44.64], [-9.63, -2.47, 43.74], [-0.66, 2.71, 42.26], [-3.62, 2.74, 42.23], [-2.0, 0.97, 39.19], [-9.97, -2.44, 39.18], [-0.99, 2.73, 37.69], [-3.52, 2.73, 36.8], [-1.0, 0.99, 35.95], [-3.48, 1.0, 35.06], [-9.47, -0.76, 33.44], [-2.37, 2.75, 33.76]], "relaxed_positions_A": [[-6.0, 1.15, 7.43], [-8.0, 2.31, 7.65], [-8.0, -0.0, 9.44], [-6.0, 1.15, 11.16], [-8.0, 2.31, 11.8], [-6.0, 1.15, 13.56], [-8.0, 2.31, 14.18], [-8.0, 0.0, 15.92], [-6.0, 1.15, 17.66], [-8.0, 2.31, 18.28], [-6.0, 1.15, 20.04], [-8.0, 2.31, 20.65], [-8.0, 0.0, 22.4], [-6.0, 1.15, 24.14], [-8.0, 2.31, 24.75], [-5.99, 1.38, 26.51], [-8.0, 2.52, 27.11], [-8.01, 0.21, 28.87], [-5.99, 1.34, 30.57], [-7.95, 2.52, 31.08], [-2.0, 1.15, 7.43], [-4.0, 2.31, 7.65], [-4.0, -0.0, 9.44], [-2.0, 1.15, 11.16], [-4.0, 2.31, 11.8], [-2.0, 1.15, 13.56], [-4.0, 2.31, 14.18], [-4.0, 0.0, 15.92], [-2.0, 1.15, 17.66], [-4.0, 2.31, 18.28], [-2.0, 1.15, 20.04], [-4.0, 2.31, 20.65], [-4.0, 0.0, 22.4], [-2.0, 1.15, 24.14], [-4.0, 2.31, 24.75], [-1.99, 1.37, 26.51], [-3.98, 2.52, 27.11], [-3.98, 0.21, 28.87], [-2.0, 1.38, 30.64], [-4.04, 2.52, 31.08], [-4.0, 4.61, 7.43], [-6.0, -1.15, 7.65], [-6.0, 3.46, 9.44], [-4.0, 4.62, 11.16], [-6.0, -1.15, 11.8], [-4.0, 4.62, 13.56], [-6.0, -1.15, 14.18], [-6.0, 3.46, 15.92], [-4.0, 4.62, 17.66], [-6.0, -1.15, 18.28], [-4.0, 4.62, 20.04], [-6.0, -1.15, 20.65], [-6.0, 3.46, 22.4], [-4.0, 4.62, 24.14], [-6.0, -1.15, 24.75], [-3.99, 4.84, 26.51], [-5.99, -0.94, 27.11], [-5.99, 3.66, 28.85], [-4.0, 4.82, 30.57], [-6.0, -0.95, 31.04], [-8.0, -2.31, 7.43], [-0.0, 2.31, 7.65], [-0.0, -0.0, 9.44], [-8.0, -2.31, 11.16], [0.0, 2.31, 11.8], [-8.0, -2.31, 13.56], [0.0, 2.31, 14.18], [0.0, 0.0, 15.92], [-8.0, -2.31, 17.66], [0.0, 2.31, 18.28], [-8.0, -2.31, 20.04], [0.0, 2.31, 20.65], [0.0, 0.0, 22.4], [-8.0, -2.31, 24.14], [0.0, 2.31, 24.75], [-8.0, -2.09, 26.51], [-10.0, -0.94, 27.11], [-0.01, 0.21, 28.9], [-7.99, -2.1, 30.57], [-9.96, -0.94, 31.14], [-0.0, 4.61, 7.43], [-2.0, 5.77, 7.65], [-2.0, 3.46, 9.44], [-0.0, 4.62, 11.16], [-2.0, 5.77, 11.8], [0.0, 4.62, 13.56], [-2.0, 5.77, 14.18], [-2.0, 3.46, 15.92], [0.0, 4.62, 17.66], [-2.0, 5.77, 18.28], [0.0, 4.62, 20.04], [-2.0, 5.77, 20.65], [-2.0, 3.46, 22.4], [0.0, 4.62, 24.14], [-2.0, 5.77, 24.75], [-10.0, 1.37, 26.51], [-1.99, 5.98, 27.11], [-1.99, 3.67, 28.9], [-9.99, 1.38, 30.64], [-2.03, 5.98, 31.14], [-4.29, 4.46, 56.64], [-7.25, -2.45, 56.65], [-8.27, -0.73, 55.16], [-5.77, -0.73, 54.26], [-8.27, -2.46, 53.42], [-5.77, 4.47, 52.52], [-6.79, -0.74, 51.05], [-4.76, -0.71, 51.02], [-8.14, -2.49, 47.98], [-6.11, 4.49, 47.96], [-7.13, -0.73, 46.48], [-4.63, -0.73, 45.58], [-7.13, -2.46, 44.72], [-4.63, 4.47, 43.82], [-5.65, -0.74, 42.34], [-8.62, -0.71, 42.32], [-7.0, 4.44, 39.27], [-4.97, 4.49, 39.26], [-5.99, -0.73, 37.77], [-8.51, -0.72, 36.87], [-5.99, 4.45, 36.0], [-8.49, -2.45, 35.13], [-4.53, -0.72, 33.69], [-7.45, -0.73, 33.69], [-9.29, 0.99, 56.64], [-2.26, 4.48, 56.65], [-3.27, -0.73, 55.16], [-0.77, 6.2, 54.26], [-3.27, 4.47, 53.42], [-0.77, 4.47, 52.52], [-1.8, 6.18, 51.05], [-9.76, 2.75, 51.02], [-3.14, 4.44, 47.98], [-1.11, 4.49, 47.96], [-2.13, -0.73, 46.48], [-9.63, 2.74, 45.58], [-2.14, 4.47, 44.72], [-9.63, 1.0, 43.82], [-0.66, 6.18, 42.34], [-3.63, -0.71, 42.32], [-2.01, 4.44, 39.27], [-9.97, 1.03, 39.26], [-0.99, 6.2, 37.77], [-3.48, -0.72, 36.87], [-0.99, 4.47, 36.02], [-3.49, 4.47, 35.13], [-9.59, 2.77, 33.79], [-2.5, -0.76, 33.5], [-4.29, 0.99, 56.64], [-7.25, 1.02, 56.65], [-8.27, 2.74, 55.16], [-5.77, 2.74, 54.26], [-8.27, 1.0, 53.42], [-5.77, 1.0, 52.52], [-6.79, 2.72, 51.05], [-4.76, 2.75, 51.02], [-8.14, 0.97, 47.98], [-6.11, 1.03, 47.96], [-7.13, 2.74, 46.48], [-4.63, 2.74, 45.58], [-7.13, 1.0, 44.72], [-4.63, 1.0, 43.82], [-5.65, 2.72, 42.34], [-8.62, 2.75, 42.32], [-7.0, 0.97, 39.27], [-4.97, 1.03, 39.26], [-5.99, 2.74, 37.77], [-8.47, 2.73, 36.88], [-5.99, 1.01, 36.0], [-8.51, 1.01, 35.12], [-4.41, 2.71, 33.49], [-7.57, 2.7, 33.49], [-9.29, -2.47, 56.64], [-2.26, 1.02, 56.65], [-3.27, 2.74, 55.16], [-0.77, 2.74, 54.26], [-3.27, 1.0, 53.42], [-0.77, 1.0, 52.52], [-1.8, 2.72, 51.05], [-9.76, -0.71, 51.02], [-3.14, 0.97, 47.98], [-1.11, 1.03, 47.96], [-2.13, 2.74, 46.48], [-9.63, -0.73, 45.58], [-2.14, 1.0, 44.72], [-9.63, -2.46, 43.82], [-0.66, 2.72, 42.34], [-3.63, 2.75, 42.32], [-2.01, 0.97, 39.27], [-9.97, -2.44, 39.26], [-0.99, 2.74, 37.77], [-3.52, 2.73, 36.88], [-0.99, 1.0, 36.02], [-3.48, 1.01, 35.12], [-9.48, -0.75, 33.5], [-2.39, 2.76, 33.79]], "largest_force_eV_per_A": 0.028}, "notes_on_the_results": {"warnings": ["In r²SCAN's narrower gaps the two crystals' bands overlap, so charge that passes between them may make the offsets too small."]}, "run_times": ["structure search with the learned potential PET-MAD and D3 (196 atoms): 221 s on 16 vCPUs (AMD EPYC).", "r²SCAN+rVV10 potentials and edges of a bulk crystal in our DFT code, 2 runs (5 to 8 atoms): 4 to 8 s each on 16 vCPUs (AMD EPYC).", "HSE06 band edges of a bulk crystal in our DFT code, 2 runs (5 to 8 atoms): 6 to 13 s each on 16 vCPUs (AMD EPYC, Intel Xeon).", "r²SCAN+rVV10 relaxation of a slab in our DFT code, 3 runs (96 to 196 atoms): 132 to 867 s each on 16 vCPUs (AMD EPYC, Intel Xeon).", "r²SCAN+rVV10 single point of a slab in our DFT code, 3 runs (96 to 196 atoms): 55 to 898 s each on 16 vCPUs (Intel Xeon)."]}